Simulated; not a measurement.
{"material": "amorphous La₄₆Si₃₉Ta₁₅ oxynitride with 39% N", "family": "silicate, aluminate and oxynitride glasses", "design": {"Al": 0, "Mg": 0, "Sr": 0, "La": 46, "Y": 0, "Sc": 0, "Ta": 15, "Ti": 0, "nitrogen": 39}, "nominal_atomic_percent": {"La": 18.08, "Si": 15.33, "Ta": 5.9, "O": 37.02, "N": 23.67}, "method": "One small cell of this glass, which a learned potential quenched from the melt. r²SCAN in the DFT code relaxed the atoms without spin, in a cell whose volume the potential had set, and HSE06 was run on the result. A gap lies between a cell's highest filled and lowest empty levels at Γ, so tail and defect states count. The formation energy is from the elements' crystals and O₂ and N₂ molecules, with no correction. The quench is many orders of magnitude faster than any real melt's, and the glass has no hydrogen or pores, so a deposited film may be denser or lighter. This composition may crystallise, unmix or lose nitrogen when it is really melted.", "check_against_measurements": "None of these values has been checked against measurements.", "atoms_in_the_cell": {"La": 14, "N": 19, "O": 29, "Si": 12, "Ta": 5}, "shows_crystalline_order": false, "formation_energy_ev_per_atom": -2.499, "r2scan_gap_ev": 2.893, "hse06_gap_ev": 3.757, "relaxation": {"converged": true, "steps": 12, "energy_change_ev": -0.363, "largest_force_left_ev_per_angstrom": 0.024}, "structure_from_the_learned_potential": {"cubic_cell_side_angstrom": 10.506, "positions_angstrom": {"La": [[0.552, 1.511, 2.813], [0.42, 7.382, 7.91], [2.832, 3.159, 5.967], [4.103, 5.989, 9.506], [10.498, 1.852, 9.06], [8.254, 4.79, 7.643], [4.067, 0.336, 3.483], [6.995, 0.717, 7.915], [3.118, 4.009, 2.342], [3.451, 9.385, 7.77], [10.293, 5.331, 4.389], [2.096, 7.929, 1.312], [7.867, 0.157, 3.377], [6.722, 2.933, 0.963]], "N": [[5.487, 5.051, 7.34], [6.139, 7.175, 5.319], [6.655, 6.179, 2.665], [6.941, 9.114, 9.652], [5.488, 7.662, 7.939], [7.732, 6.417, 9.458], [5.47, 2.358, 6.475], [7.566, 4.704, 5.039], [4.832, 7.67, 0.8], [6.369, 2.086, 3.35], [1.66, 2.925, 0.217], [3.741, 3.254, 8.57], [8.503, 8.118, 7.444], [9.518, 1.748, 4.458], [9.25, 3.245, 0.28], [9.352, 6.096, 1.427], [7.289, 9.819, 5.679], [9.94, 8.233, 10.188], [1.52, 7.4, 4.073]], "O": [[10.262, 5.535, 6.646], [9.574, 0.096, 1.601], [3.632, 6.69, 5.966], [2.015, 5.747, 0.938], [4.929, 5.036, 1.099], [8.543, 6.95, 3.924], [3.626, 9.947, 1.395], [4.561, 9.577, 5.668], [0.764, 2.165, 6.615], [6.484, 3.001, 8.925], [9.479, 0.173, 6.847], [10.324, 5.608, 9.561], [2.222, 4.971, 4.616], [4.676, 4.131, 4.335], [5.857, 9.255, 3.504], [9.898, 8.913, 5.041], [0.549, 3.95, 2.602], [2.682, 2.161, 3.879], [4.747, 0.214, 9.437], [3.879, 6.509, 3.115], [4.357, 2.259, 0.956], [1.583, 8.908, 6.387], [2.521, 7.668, 9.142], [8.727, 0.568, 9.534], [1.61, 10.058, 3.859], [2.116, 0.65, 9.081], [6.684, 0.293, 1.153], [8.773, 2.509, 7.167], [7.958, 8.464, 1.778]], "Si": [[7.088, 6.165, 4.354], [8.787, 9.262, 6.238], [5.3, 3.432, 7.841], [5.96, 8.911, 5.111], [2.868, 6.478, 4.495], [9.205, 6.65, 10.295], [8.164, 6.939, 2.28], [7.16, 7.793, 8.556], [1.059, 8.86, 4.829], [5.149, 6.461, 1.939], [5.211, 6.575, 6.637], [9.77, 1.685, 6.091]], "Ta": [[3.201, 2.0, 9.948], [6.194, 3.251, 4.833], [5.395, 9.593, 0.401], [8.663, 9.569, 0.225], [0.123, 4.399, 0.731]]}}, "structure_relaxed_by_dft": {"cubic_cell_side_angstrom": 10.506, "positions_angstrom": {"La": [[0.585, 1.447, 2.858], [0.389, 7.345, 7.839], [2.918, 3.075, 5.946], [4.094, 6.002, 9.578], [0.021, 1.782, 9.006], [8.196, 4.763, 7.635], [4.223, 0.456, 3.143], [6.983, 0.684, 7.9], [3.086, 4.074, 2.353], [3.407, 9.404, 7.732], [10.285, 5.259, 4.407], [1.993, 7.995, 1.139], [7.875, 0.12, 3.356], [6.675, 3.013, 1.003]], "N": [[5.463, 5.073, 7.392], [6.157, 7.222, 5.39], [6.632, 6.316, 2.73], [7.0, 9.097, 9.736], [5.483, 7.699, 7.999], [7.75, 6.418, 9.424], [5.537, 2.391, 6.497], [7.558, 4.719, 5.044], [4.79, 7.687, 0.833], [6.432, 2.119, 3.316], [1.625, 2.99, 0.108], [3.754, 3.236, 8.574], [8.502, 8.17, 7.461], [9.499, 1.713, 4.448], [9.219, 3.143, 0.363], [9.295, 6.025, 1.421], [7.311, 9.877, 5.658], [10.0, 8.151, 10.185], [1.463, 7.315, 4.233]], "O": [[10.207, 5.499, 6.654], [9.608, 0.098, 1.545], [3.641, 6.717, 6.035], [2.16, 5.819, 0.89], [4.976, 5.048, 1.187], [8.585, 6.927, 3.938], [3.502, 10.021, 1.125], [4.601, 9.657, 5.767], [0.798, 2.153, 6.578], [6.483, 3.032, 8.97], [9.532, 0.177, 6.847], [10.299, 5.512, 9.571], [2.252, 4.926, 4.656], [4.67, 4.091, 4.371], [5.83, 9.276, 3.561], [9.873, 8.94, 5.015], [0.578, 3.932, 2.569], [2.72, 2.12, 3.827], [4.802, 0.226, 9.302], [3.897, 6.5, 3.216], [4.284, 2.279, 1.02], [1.525, 8.982, 6.398], [2.487, 7.695, 9.129], [8.766, 0.495, 9.492], [1.589, 9.959, 3.769], [2.124, 0.696, 9.035], [6.332, 0.246, 1.296], [8.807, 2.5, 7.161], [8.079, 8.471, 1.789]], "Si": [[7.1, 6.217, 4.404], [8.794, 9.295, 6.235], [5.312, 3.443, 7.867], [5.946, 8.97, 5.159], [2.87, 6.458, 4.573], [9.203, 6.57, 10.291], [8.183, 6.943, 2.306], [7.167, 7.814, 8.571], [1.041, 8.849, 4.828], [5.116, 6.508, 2.005], [5.218, 6.595, 6.693], [9.796, 1.679, 6.076]], "Ta": [[3.176, 2.026, 9.949], [6.225, 3.256, 4.833], [5.332, 9.572, 0.279], [8.761, 9.507, 0.192], [0.096, 4.285, 0.715]]}}, "run_times": ["a learned potential's quench at 7 K/ps in LAMMPS, 4 melts to a run, 4 runs (399 to 402 atoms): 2,717 to 3,139 s each on 4 vCPUs (AMD EPYC, Intel Xeon).", "a learned potential's quench of 6 small cells in LAMMPS (79 atoms): 207 s on 4 vCPUs (AMD EPYC).", "r²SCAN relaxation, 6 runs (79 to 81 atoms): 49 to 252 s each on 16 vCPUs (AMD EPYC, Intel Xeon).", "r²SCAN single point, 6 runs (79 to 81 atoms): 7 to 21 s each on 16 vCPUs (AMD EPYC, Intel Xeon).", "HSE06 single point, 6 runs (79 to 81 atoms): 16 to 39 s each on 16 vCPUs (AMD EPYC, Intel Xeon)."]}